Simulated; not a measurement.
{"property": "nucleation of a metal on a surface: a small cluster", "metal": "Ti", "atoms": 3, "substrate": "Ru(0001), with a quarter layer of O in hcp hollows (2×2)", "series": ["Ti clusters on Ru(0001), with a quarter layer of O in hcp hollows (2×2), by the number of atoms", "Clusters of 3 atoms on Ru(0001), with a quarter layer of O in hcp hollows (2×2), by the metal", "Clusters of 3 Ti atoms, by the substrate"], "slab": "The slab was cut from the bulk crystal, with 4 atomic layers. The lowest 2 are held at the bulk's places. Its cell has 68 atoms.", "method": "Plane-wave PAW DFT, with a dipole correction, a 3×3 k-mesh and 0.15 eV of Gaussian smearing, from which the energies are extrapolated to none. r²SCAN+rVV10 (cutoff 570 eV) chose the structures. RPBE (510 eV) and PBEsol (510 eV) relaxed those again wherever they give a value, with no wider search. All are on r²SCAN+rVV10's lattice. In the DFT code each final energy had a search for lower electronic states with collinear spins, which doesn't try every magnetic order. There is no spin–orbit, zero-point or thermal term, and no vibrations were calculated. The free atom is in each method's lowest state, which needn't be the real atom's.", "search": "The learned potentials PET-MAD-S v1.6.0 and PET-OMat-S v1.0.0 (with D3) and a third one relaxed 530 random, grown and altered starts, and any that split or came within 4.3 Å of its periodic image was dropped. r²SCAN+rVV10 at 450 eV on a 2×2 k-mesh shifted off Γ began to relax 9 of their low structures, and went on with 4, of which 2 had the full settings. A potential also chose some of the relaxations' steps, but every structure here ends on DFT's own forces (at most 0.06 eV/Å, or 0.08 in the other relaxed methods).", "definitions": "On the learned potentials most of this metal's clusters break bonds of this surface, so flat and heaped ones aren't compared. The energies are of the lowest structure that was met by relaxing clusters onto the surface, and include any reaction, so the binding against free atoms is only a lower bound. A positive binding is a gain.", "known_errors": "This method missed our own marks against measurements. In r²SCAN+rVV10, dimers' binding on metals had a median error of 47% (0.09 eV; always guessing the measured median gives 34%), too strong in 6 of 14, with the right sign in 10 of 11 changes over 0.1 eV. Lone atoms' binding, nearly all on metals, had a median error of 26% (0.53 eV; always guessing the measured median gives 15%), too strong in 21 of 26, with the right sign in 48 of 62 changes over 0.1 eV. Whether the flat cluster of six is the lower gave the observed wetting in 50 of 59 pairs, and wrongly said 'wets' in 9 and 'does not wet' in 0, while guessing that metals alone are wetted gets 50. No nitride, silica or passivated face was among these. A search of twice the effort from another seed, on 5 random pairs of this sort, ended over 0.1 eV lower for 3 of 10 structures and as much higher for 1 (by at most 0.6 eV, or 4% of that one's binding against free atoms).", "doubts": ["Some of these results are doubtful; see the notes after them."], "energies_eV": {"binding per atom, against lone adatoms": {"r²SCAN+rVV10": 1.31, "RPBE": 1.06, "PBEsol": 1.23}, "energy per atom over the bulk metal": {"r²SCAN+rVV10": -2.73, "RPBE": -2.58, "PBEsol": -2.46}, "binding per atom, against free atoms": {"r²SCAN+rVV10": 7.61, "RPBE": 7.39, "PBEsol": 8.28}}, "agreement_on_the_sign": {"binding per atom, against lone adatoms": "all 3 methods agree"}, "structures_in_r²SCAN+rVV10": {"surface_cell_ang": [[10.79, 0.0], [-5.39, 9.34]], "lowest": {"shape": "planar", "distances_between_neighbours_ang": [2.83, 3.24, 3.27], "each_atom's_nearest_in_the_slab_ang": ["O 1.77, O 1.87, O 1.91", "O 1.81, O 1.87", "O 1.85, O 1.88"], "heights_over_the_clean_slab's_highest_atom_but_H_ang": [1.07, 0.95, 0.82], "slab_bonds_parted": {"O–Ru": 10}, "largest_move_of_a_slab_atom_but_H_ang": 4.64, "bader_charge_e": 5.34, "atoms'_Hirshfeld_moments_muB": [0.0, 0.0, 0.0], "moment_of_the_cell_muB": 0.0, "work_function_eV": 4.39, "binding_within_the_cluster_lifted_off_and_frozen_eV": 2.71, "binding_of_that_frozen_cluster_to_the_slab_eV": 20.11, "distance_to_its_periodic_image_ang": 7.5, "atoms_from_its_middle_ang": ["Ti -1.39 -0.99 0.12", "Ti 1.44 -0.96 0.00", "Ti -0.06 1.95 -0.12"], "nearest_slab_atoms_ang": ["O -2.90 -1.88 -0.11", "O 0.12 -1.46 1.13", "O -1.57 0.91 0.14", "O 1.49 0.91 0.11", "Ru -0.08 3.31 -2.09", "Ru 2.68 -1.50 -2.12", "Ru -0.06 -1.46 -2.07", "Ru 1.36 0.92 -2.05", "Ru -1.51 0.91 -2.03", "Ru -2.83 -1.49 -2.11"]}}, "lone_adatom": {"binding_against_the_free_atom_eV": {"r²SCAN+rVV10": 6.29, "RPBE": 6.34, "PBEsol": 7.06}, "in_r²SCAN+rVV10": {"each_atom's_nearest_in_the_slab_ang": ["O 1.75, O 1.75"], "heights_over_the_clean_slab's_highest_atom_but_H_ang": [0.95], "slab_bonds_parted": {"O–Ru": 4}, "largest_move_of_a_slab_atom_but_H_ang": 1.72, "bader_charge_e": 1.79, "atoms'_Hirshfeld_moments_muB": [0.0], "moment_of_the_cell_muB": 0.0, "work_function_eV": 4.63}}, "free_atom's_unpaired_electrons": {"r²SCAN+rVV10": 4.0, "RPBE": 3.7, "PBEsol": 4.0}, "bulk_metal_cohesive_energy_eV": {"r²SCAN+rVV10": 4.88, "RPBE": 4.81, "PBEsol": 5.82}, "clean_slab_in_r²SCAN+rVV10": {"work_function_eV": 5.3}, "other_runs": "Those of the lone adatom, the clean slab and the other references are in this pair's record of two atoms, and each smaller cluster's in its own.", "notes_on_the_results": {"doubts": ["On the learned potentials, bonds of the slab parted under 100% of the clusters of four that were let down on it. Such structures are many, so a lower one may well have been missed, for the lone adatom too.", "The clean slab is magnetic in r²SCAN+rVV10, which may be an artefact, and the energies there include whatever of that magnetism the metal quenches."]}, "run_times": ["relaxations with a learned potential, and not DFT, 2 runs (71 atoms): 9 to 27 s each on one shared H100.", "search for a cluster's structures on the learned potential PET-MAD-S v1.6.0 (71 atoms): 1,206 s on 8 vCPUs (AMD EPYC).", "search for a cluster's structures on the learned potential PET-OMat-S v1.0.0 (71 atoms): 914 s on 8 vCPUs (AMD EPYC).", "r²SCAN+rVV10 points of a first look at a cluster, in the DFT code, 3 runs (71 atoms): 295 to 445 s each on 8 vCPUs (AMD EPYC, AMD EPYC 9755).", "r²SCAN+rVV10 points of a first look at a cluster (first steps chosen on PET-MAD-S v1.6.0, corrected to them), in the DFT code, 2 runs (71 atoms): 246 to 588 s each on 8 vCPUs (AMD EPYC, Intel Xeon).", "r²SCAN+rVV10 points of a first look at a cluster (first steps chosen on PET-OMat-S v1.0.0, corrected to them), in the DFT code, 4 runs (71 atoms): 265 to 360 s each on 8 vCPUs (AMD EPYC).", "r²SCAN+rVV10 points that relax a cluster, with the search for lower states (first steps chosen on PET-OMat-S v1.0.0, corrected to them), in the DFT code (71 atoms): 4,653 s on 16 vCPUs (Intel Xeon).", "r²SCAN+rVV10 points that relax a cluster, with the search for lower states (first steps chosen on PET-MAD-S v1.6.0, corrected to them), in the DFT code (71 atoms): 4,166 s on 16 vCPUs (AMD EPYC 9755).", "RPBE points that relax a cluster, with the search for lower states (first steps chosen on PET-OMat-S v1.0.0, corrected to them), in the DFT code (71 atoms): 370 s on 16 vCPUs (AMD EPYC).", "PBEsol points that relax a cluster, with the search for lower states (first steps chosen on PET-OMat-S v1.0.0, corrected to them), in the DFT code (71 atoms): 357 s on 16 vCPUs (AMD EPYC).", "r²SCAN+rVV10 single points of a cluster lifted off its slab, with the search for lower states, in the DFT code (3 atoms): 2,765 s on 8 vCPUs (Intel Xeon)."]}